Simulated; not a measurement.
{"material": "Pnma TiSi(001) on R-3m CsICl₂(01-12)", "family": "metals on semiconductors and insulators", "design": {"substrate": "CsICl2", "film": "TiSi", "fit": 1}, "method": "One abrupt interface between two stoichiometric slabs in vacuum, at 0 K, with the film strained to the substrate. Indices are on the axes of each space group's standard setting. Each crystal was relaxed beforehand in r²SCAN+rVV10 in VASP. The learned potential PET-MAD ranked its faces and endings, and with D3 chose the arrangement, and but for magnetic metals and some other magnets set the film's thinning and inner displacements and each slab's far face, which DFT holds as they are. r²SCAN+rVV10 in our DFT code (PAW, 480 eV, dipole correction) relaxed up to 6 Å on each side of the interface, and the same atoms of each slab alone, for up to three pairs of endings. The values are those of the pair with the highest work of separation less the cost of its two cuts, which is the potential's less what the bare slabs gain in DFT. Band edges are those of the unstrained bulk crystals in HSE06, plus any spin–orbit shift from r²SCAN in VASP, lined up by the atoms' potentials in each slab's middle, and followed to the interface along any field there.", "check_against_measurements": {"summary": "The barriers were compared with published measurements on 249 pairs, whatever face was measured and with a pair's two barriers related by its measured gap, and were 0.45 eV off for electrons and 0.53 for holes (root mean square), with the largest misses on wide gaps. Their differences between two substrates under one metal beat predicting none, though for electrons only narrowly without the gaps of over 5 eV, but those between two metals on one substrate didn't: they were 0.44 eV off against 0.38, though 70% of those measured at 0.2 eV or more had the right sign. The works were compared with those of 62 pairs, mostly from liquid drops on ceramics or glass and then raised by 28% (the median by which the solid metals' calculated surface energies exceed their liquids' measured surface tensions), and were 0.76 J/m² too high on average, most of all on nitrides, SiC and diamond, and their differences were worse than predicting none (1.04 against 0.54 J/m²). The dipole is unchecked. Where two metals' barriers were calculated to differ by 0.65 eV or more, the measured difference was typically a third of that, so a ranking of metals is the calculation's, and may not hold in real contacts. The 25 electron barriers that were calculated at 0.6 eV or less, with 1.5 eV or more for holes, were 0.5 eV too low on average. About a fifth of the library was added after this comparison: most of its magnets, ordered alloys and semimetals, every crystal of over 24 atoms, and those with Pr, Nd or a noble gas. Eleven electron barriers with those metals, seven of them Cr's, were then 0.77 eV off, or 0.43 without Cr on BN, which was 2.2 eV too low. Three more were stopped unfinished.", "properties": {"electron barrier": {"bar": "missed, with an error in a change of substrate of 0.63 eV, against a bar of 0.40 and 1.31 for predicting no change", "least_change_taken_as_resolved": "0.65 eV"}, "hole barrier": {"bar": "missed, with an error in a change of substrate of 0.80 eV, against a bar of 0.40 and 1.71 for predicting no change", "least_change_taken_as_resolved": "0.8 eV"}}, "failed": {"a barrier's change between two metals on one substrate": "an error of 0.44 eV, against a bar of 0.40 and 0.38 for predicting no change", "work of separation": "an error in a change of 1.04 J/m², against a bar of 0.45 and 0.54 for predicting no change"}}, "known_limit": "Against measurements of liquid metals on crystals with a gap, this method's works of separation did worse than predicting no change. They are those of ideal, clean faces, and can be many times the measured ones, above all on diamond, SiC and nitrides.", "warnings": ["Nothing tests how far the two crystals would react in time, or whether this interface could be grown. Other faces, endings or oxygen contents can give very different values."], "caution": "Some of these results are doubtful; see the notes after them.", "substrate": {"formula": "CsICl2", "space_group": "R-3m", "lattice_lengths_A": [6.236, 6.236, 12.248], "face": "(01-12)", "cells_in_the_ending": 1, "outer_planes_before_relaxing": "Cl, CsI at 1.7 Å", "on_the_relaxed_bare_face": "each element's outermost atom lies at a depth of 0.0 Å for Cl, 1.6 Å for I and 1.8 Å for Cs", "hse06_gap_eV": 3.21, "r2scan_rvv10_gap_without_spin_orbit_coupling_eV": 2.47, "spin_orbit_coupling_included": true, "bare_ionisation_energy_eV": 6.85, "bare_electron_affinity_eV": 3.65}, "film": {"formula": "TiSi", "space_group": "Pnma", "lattice_lengths_A": [6.5, 3.627, 4.988], "face": "(001)", "cells_in_the_ending": 1, "outer_planes_before_relaxing": "TiSi, TiSi at 1.2 Å, TiSi at 2.5 Å", "on_the_relaxed_bare_face": "each element's outermost atom lies at a depth of 0.0 Å for Si and 0.1 Å for Ti", "note": "The lattice lengths are the unstrained crystal's, and the bare levels the strained film's.", "bare_work_function_eV": 3.93}, "fit": "3 cells of TiSi(001) on 2 of CsICl₂(01-12), with [100] along [2-1-10], in 67.9 Å² and 100 atoms; the film is strained by +0.1% and −4.1% in the plane and +0.9% along its normal", "values": {"electron_barrier_eV": 2.53, "hole_barrier_eV": 0.67, "work_of_separation_J_per_m2": 1.63, "shortest_distance_across_A": 2.49, "interface_dipole_eV": -2.26}, "standard_errors": {}, "definitions": {"electron_barrier_eV": "The substrate's conduction edge less the Fermi level.", "hole_barrier_eV": "The Fermi level less the substrate's valence edge.", "work_of_separation_J_per_m2": "The energy to part the interface into two relaxed slabs, with the film still strained.", "shortest_distance_across_A": "The shortest distance between an atom of the substrate and one of the film.", "interface_dipole_eV": "How far joining raises the film's levels against the substrate's, from where a common vacuum level puts them."}, "search": ["the learned potential PET-MAD, with D3's dispersion, relaxed 32 placings, and has a work of separation of 1.67 J/m² for this one", "CsICl₂ ends, before relaxing and in one cell of its face, in Cl, CsI at 1.7 Å", "TiSi ends, before relaxing and in one cell of its face, in TiSi, TiSi at 1.2 Å, TiSi at 2.5 Å"], "other_endings": [], "bonding": "shortest distance across 2.49 Å (Ti–Cl, the film's atom first); contacts within 1.17 times their covalent radii and 0.7 Å of both atoms' shortest: Ti–Cl 5.9 per nm² at 2.49–2.53 Å, Si–I 2.9 per nm² at 2.76–2.83 Å, Ti–I 5.9 per nm² at 2.86–3.09 Å", "structure": {"cell_A": [[0.0, 6.236, 0.0], [-10.887, 0.0, 0.0], [0.0, 0.0, 48.0]], "symbols": "Cl Cs I Cl Cl Cs I Cl Cl Cs I Cl Cl Cs I Cl Cl Cs I Cl Cl Cs I Cl Cl Cs I Cl Cl Cs I Cl Cl Cs I Cl Cl Cs I Cl Ti Si Si Ti Ti Si Si Ti Ti Si Si Ti Ti Si Si Ti Ti Si Si Ti Ti Si Si Ti Ti Si Si Ti Ti Si Si Ti Ti Si Si Ti Ti Si Si Ti Ti Si Si Ti Ti Si Si Ti Ti Si Si Ti Ti Si Si Ti Ti Si Si Ti", "substrate_atoms": 40, "positions_from_the_learned_potential_A": [[-4.23, 3.11, 7.41], [-3.39, 0.01, 9.24], [-0.67, 3.12, 9.08], [-2.59, 3.12, 10.83], [-0.64, 0.01, 11.54], [-5.27, 3.12, 13.24], [-2.55, 0.0, 13.24], [-4.47, 0.0, 14.93], [-2.51, 3.12, 15.6], [-1.7, 0.0, 17.29], [-4.42, 3.12, 17.29], [-0.89, 3.12, 18.98], [-4.38, 0.0, 19.65], [-3.57, 3.12, 21.34], [-0.85, 0.0, 21.34], [-2.77, 6.22, 23.03], [-0.35, 2.93, 23.94], [-5.54, 0.13, 25.18], [-1.95, 2.34, 27.08], [-5.32, 3.48, 27.59], [-9.67, 3.11, 7.41], [-8.84, 0.01, 9.24], [-6.11, 3.12, 9.08], [-8.03, 3.12, 10.83], [-6.08, 0.01, 11.54], [-10.72, 3.12, 13.24], [-7.99, 0.0, 13.24], [-9.91, 0.0, 14.93], [-7.95, 3.12, 15.6], [-7.14, 0.0, 17.29], [-9.87, 3.12, 17.29], [-6.34, 3.12, 18.98], [-9.82, 0.0, 19.65], [-9.02, 3.12, 21.34], [-6.29, 0.0, 21.34], [-8.2, 0.03, 23.01], [-5.98, 3.21, 23.91], [-10.83, 6.02, 24.92], [-8.73, 2.54, 26.99], [-10.84, 5.03, 28.1], [-3.56, 5.73, 40.5], [-5.38, 4.06, 40.59], [-5.38, 1.06, 39.64], [-3.56, 2.81, 39.38], [-5.38, 4.94, 38.11], [-3.56, 0.48, 38.08], [-3.56, 3.58, 36.97], [-5.38, 1.82, 36.93], [-3.56, 5.91, 35.63], [-5.38, 4.14, 35.56], [-5.38, 1.02, 34.48], [-3.56, 2.78, 34.41], [-5.38, 4.94, 33.14], [-3.56, 0.46, 33.08], [-3.59, 3.59, 31.97], [-5.38, 1.83, 31.95], [-3.54, 5.94, 30.67], [-5.39, 4.24, 30.52], [-5.39, 0.87, 29.52], [-3.72, 2.7, 29.35], [-7.19, 5.73, 40.5], [-9.01, 4.06, 40.59], [-9.01, 1.06, 39.64], [-7.19, 2.81, 39.38], [-9.01, 4.94, 38.11], [-7.19, 0.48, 38.08], [-7.19, 3.58, 36.97], [-9.01, 1.82, 36.93], [-7.19, 5.91, 35.63], [-9.01, 4.14, 35.56], [-9.01, 1.02, 34.48], [-7.2, 2.78, 34.41], [-9.0, 4.93, 33.11], [-7.19, 0.46, 33.08], [-7.17, 3.59, 31.98], [-9.01, 1.87, 31.99], [-7.23, 5.95, 30.68], [-8.93, 4.13, 30.49], [-8.97, 1.04, 29.6], [-7.06, 2.7, 29.32], [-10.82, 5.73, 40.5], [-1.75, 4.06, 40.59], [-1.75, 1.06, 39.64], [-10.82, 2.81, 39.38], [-1.75, 4.94, 38.11], [-10.82, 0.48, 38.08], [-10.82, 3.58, 36.97], [-1.75, 1.82, 36.93], [-10.82, 5.91, 35.63], [-1.75, 4.14, 35.56], [-1.75, 1.02, 34.48], [-10.82, 2.79, 34.38], [-1.75, 4.93, 33.11], [-10.82, 0.44, 33.01], [-10.82, 3.62, 31.89], [-1.75, 1.87, 31.99], [-10.81, 5.89, 30.42], [-1.82, 4.11, 30.49], [-1.78, 1.03, 29.58], [-10.78, 2.82, 29.24]], "relaxed_positions_A": [[-4.23, 3.11, 7.41], [-3.39, 0.01, 9.24], [-0.67, 3.12, 9.08], [-2.59, 3.12, 10.83], [-0.64, 0.01, 11.54], [-5.27, 3.12, 13.24], [-2.55, 0.0, 13.24], [-4.47, 0.0, 14.93], [-2.51, 3.12, 15.6], [-1.7, 0.0, 17.29], [-4.42, 3.12, 17.29], [-0.89, 3.12, 18.98], [-4.38, 0.0, 19.65], [-3.57, 3.12, 21.34], [-0.85, 0.0, 21.34], [-2.78, 6.21, 23.04], [-0.44, 2.91, 24.02], [-5.5, 0.08, 25.11], [-1.94, 2.34, 27.05], [-5.33, 3.44, 27.57], [-9.67, 3.11, 7.41], [-8.84, 0.01, 9.24], [-6.11, 3.12, 9.08], [-8.03, 3.12, 10.83], [-6.08, 0.01, 11.54], [-10.72, 3.12, 13.24], [-7.99, 0.0, 13.24], [-9.91, 0.0, 14.93], [-7.95, 3.12, 15.6], [-7.14, 0.0, 17.29], [-9.87, 3.12, 17.29], [-6.34, 3.12, 18.98], [-9.82, 0.0, 19.65], [-9.02, 3.12, 21.34], [-6.29, 0.0, 21.34], [-8.21, 0.03, 23.03], [-5.96, 3.18, 23.98], [-10.85, 5.99, 24.88], [-8.73, 2.43, 27.02], [-10.83, 5.01, 28.07], [-3.56, 5.76, 40.51], [-5.37, 4.09, 40.6], [-5.37, 1.08, 39.65], [-3.56, 2.83, 39.4], [-5.37, 4.97, 38.12], [-3.56, 0.5, 38.09], [-3.56, 3.61, 36.98], [-5.37, 1.85, 36.94], [-3.56, 5.93, 35.65], [-5.37, 4.17, 35.57], [-5.37, 1.05, 34.49], [-3.55, 2.82, 34.4], [-5.37, 4.95, 33.13], [-3.55, 0.49, 33.08], [-3.58, 3.62, 31.95], [-5.37, 1.86, 31.92], [-3.51, 5.99, 30.68], [-5.37, 4.26, 30.5], [-5.37, 0.87, 29.52], [-3.7, 2.73, 29.32], [-7.19, 5.76, 40.51], [-9.0, 4.09, 40.6], [-9.0, 1.08, 39.65], [-7.19, 2.83, 39.4], [-9.0, 4.97, 38.12], [-7.19, 0.5, 38.09], [-7.18, 3.61, 36.98], [-9.0, 1.85, 36.94], [-7.18, 5.93, 35.65], [-9.0, 4.17, 35.57], [-9.0, 1.05, 34.49], [-7.19, 2.82, 34.4], [-9.0, 4.95, 33.1], [-7.19, 0.49, 33.08], [-7.16, 3.62, 31.95], [-8.98, 1.87, 31.93], [-7.24, 6.0, 30.68], [-8.93, 4.14, 30.47], [-8.97, 1.07, 29.49], [-7.04, 2.73, 29.3], [-10.82, 5.76, 40.51], [-1.74, 4.09, 40.6], [-1.74, 1.08, 39.65], [-10.82, 2.83, 39.4], [-1.74, 4.97, 38.12], [-10.81, 0.5, 38.09], [-10.81, 3.61, 36.98], [-1.74, 1.85, 36.94], [-10.81, 5.93, 35.65], [-1.74, 4.17, 35.57], [-1.74, 1.05, 34.49], [-10.81, 2.83, 34.37], [-1.74, 4.95, 33.1], [-10.81, 0.47, 33.0], [-10.81, 3.63, 31.86], [-1.75, 1.87, 31.93], [-10.81, 5.91, 30.43], [-1.81, 4.14, 30.47], [-1.77, 1.05, 29.48], [-10.81, 2.83, 29.27]], "largest_force_eV_per_A": 0.078}, "notes_on_the_results": {"warnings": ["The joined cell has rearranged, moving an atom of Cl in CsICl₂ by 2.3 Å, and another search could end elsewhere.", "The crystals have begun to react or mix, and the values include that. These atoms have lost at least half of their shortest bonds to their own crystal, and are bonded to the other: 2 I of CsICl₂ (from Cl to Si) and 2 Cl of CsICl₂ (from I to Ti)."]}, "run_times": ["structure search with the learned potential PET-MAD and D3 (100 atoms): 186 s on 16 vCPUs (AMD EPYC).", "r²SCAN+rVV10 potentials and edges of a bulk crystal in our DFT code (4 atoms): 6 s on 16 vCPUs (Intel Xeon).", "HSE06 band edges of a bulk crystal in our DFT code (4 atoms): 6 s on 16 vCPUs (AMD EPYC).", "r²SCAN+rVV10 relaxation of a slab in our DFT code, 3 runs (40 to 100 atoms): 87 to 382 s each on 16 vCPUs (Intel Xeon).", "r²SCAN+rVV10 single point of a slab in our DFT code, 3 runs (40 to 100 atoms): 65 to 1,104 s each on 16 vCPUs (Intel Xeon)."]}